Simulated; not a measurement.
{"formula": "Lu(NH3)Cl3", "space_group": "P-1", "property": "Bader charges", "method": {"name": "r²SCAN+rVV10, with Bader's analysis of the density", "program": "our DFT code", "known_error": "In our tests on over 100 crystals, our DFT code's and VASP's mean charges of an element differed by 0.01 e in the median, and by about 0.3 e at most, in perchlorates, where our DFT code's match a calculation with all the electrons."}, "notes": ["A Bader charge is not an oxidation state: in a salt it's usually smaller, and in an alloy it also counts how the atoms share the space.", "Our own script averages the atoms' charges, and gives any maximum of the density on a bond between two like atoms of a non-metal or metalloid to those atoms.", "The remaining notes are on the crystal's structure and ground state.", "The gap in r²SCAN+rVV10 is typically 20 to 30% too narrow, by our tests."], "values": {"mean_charges_e": {"Lu": 2.15, "N": -1.26, "H": 0.44, "Cl": -0.73}, "mean_basin_volumes_Å3": {"Lu": 13.2, "N": 17.2, "H": 3.8, "Cl": 32.9}}, "structure": {"cell": {"a": 7.072, "b": 9.276, "c": 9.301, "alpha": 72.12, "beta": 79.08, "gamma": 77.72}, "sites": [["Lu", "2i", 0.0834, 0.198, 0.4403], ["Lu", "2i", 0.4024, 0.3063, 0.0464], ["N", "2i", 0.3059, 0.285, 0.537], ["N", "2i", 0.2862, 0.8025, 0.0457], ["H", "2i", 0.1747, 0.7758, 0.0087], ["H", "2i", 0.2904, 0.4024, 0.5036], ["H", "2i", 0.2885, 0.2541, 0.6536], ["H", "2i", 0.2587, 0.7685, 0.1622], ["H", "2i", 0.2664, 0.92, 0.015], ["H", "2i", 0.4488, 0.2465, 0.5043], ["Cl", "2i", 0.0885, 0.4266, 0.1971], ["Cl", "2i", 0.1078, 0.9509, 0.6676], ["Cl", "2i", 0.2136, 0.6709, 0.4303], ["Cl", "2i", 0.2242, 0.1879, 0.9173], ["Cl", "2i", 0.4008, 0.0744, 0.2884], ["Cl", "2i", 0.412, 0.5556, 0.8253]], "relaxed_in": "r²SCAN+rVV10", "starting_structure": "a guess, made by putting other elements into another crystal's structure, and relaxing or resizing it with learned potentials"}, "ground_state": {"method": "r²SCAN+rVV10", "program": "our DFT code", "energy_above_hull_meV_per_atom": 0, "magnetic_order": "none"}, "run_times": {"this_property": ["Our DFT code, r²SCAN+rVV10 single point with Bader charges (32 atoms, 72 k-points): 25 s on 16 vCPUs (Intel Xeon)."]}}